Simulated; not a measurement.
{"material": "P-6m2 InSe(0001) on P6₃mc CdS(10-10)", "family": "junctions of semiconductors and insulators", "design": {"substrate": "CdS", "film": "InSe P-6m2", "fit": 1}, "method": "One abrupt interface between two stoichiometric slabs in vacuum, at 0 K, with the film strained to the substrate. Indices are on the axes of each space group's standard setting. Each crystal was relaxed beforehand in r²SCAN+rVV10 in VASP. The learned potential PET-MAD ranked its faces and endings, and with D3 chose the arrangement, and but for magnetic metals and some other magnets set the film's thinning and inner displacements and each slab's far face, which DFT holds as they are. r²SCAN+rVV10 in our DFT code (PAW, 480 eV, dipole correction) relaxed up to 6 Å on each side of the interface, and the same atoms of each slab alone, for up to three pairs of endings. The values are those of the pair with the highest work of separation less the cost of its two cuts, which is the potential's less what the bare slabs gain in DFT. Band edges are those of the unstrained bulk crystals in HSE06, plus any spin–orbit shift from r²SCAN in VASP, lined up by the atoms' potentials in each slab's middle, and followed to the interface along any field there.", "check_against_measurements": {"summary": "The valence offsets were compared with published measurements on 103 pairs, whatever face was measured, and the conduction offsets on 40, many of them derived from measured gaps. They were 0.91 and 0.93 eV off (root mean square). Half of the valence offsets were within 0.38 eV, but 19 missed by over 1 eV, and the worst by 3.9 eV. Sorted afterwards, those with a face that is said to be made neutral by a partly filled plane, or with a warning of a field, did no better than predicting no change, and those with a gap of over 6 eV were about 1.2 eV off. The work and the dipole are unchecked. About a fifth of the library was added after this comparison: most of its magnets, ordered alloys and semimetals, every crystal of over 24 atoms, and those with Pr, Nd or a noble gas.", "properties": {"valence offset": {"bar": "missed, with a mean error in a change of 0.92 eV, against a bar of 0.35 and 1.76 for predicting no change", "least_change_taken_as_resolved": "0.95 eV"}, "conduction offset": {"bar": "missed, with a mean error in a change of 0.70 eV, against a bar of 0.35 and 1.42 for predicting no change", "least_change_taken_as_resolved": "0.95 eV"}}}, "warnings": ["Nothing tests how far the two crystals would react in time, or whether this interface could be grown. Other faces, endings or oxygen contents can give very different values."], "substrate": {"formula": "CdS", "space_group": "P6_3mc", "lattice_lengths_A": [4.149, 4.149, 6.761], "face": "(10-10)", "cells_in_the_ending": 1, "outer_planes_before_relaxing": "CdS, CdS at 1.2 Å", "on_the_relaxed_bare_face": "each element's outermost atom lies at a depth of 0.0 Å for S and 0.8 Å for Cd", "hse06_gap_eV": 2.19, "r2scan_rvv10_gap_without_spin_orbit_coupling_eV": 1.59, "spin_orbit_coupling_included": true, "bare_ionisation_energy_eV": 6.74, "bare_electron_affinity_eV": 4.55}, "film": {"formula": "InSe", "space_group": "P-6m2", "lattice_lengths_A": [4.026, 4.026, 16.891], "face": "(0001)", "cells_in_the_ending": 1, "outer_planes_before_relaxing": "Se, In at 1.3 Å", "on_the_relaxed_bare_face": "each element's outermost atom lies at a depth of 0.0 Å for Se and 1.3 Å for In", "note": "The lattice lengths are the unstrained crystal's, and the bare levels the strained film's.", "hse06_gap_eV": 1.1, "r2scan_rvv10_gap_without_spin_orbit_coupling_eV": 0.79, "spin_orbit_coupling_included": true, "bare_ionisation_energy_eV": 5.66, "bare_electron_affinity_eV": 4.56}, "fit": "2 cells of InSe(0001) on 1 of CdS(10-10), with [1-210] along [1-210], in 28.1 Å² and 56 atoms; the film is strained by +3.1% and −3.0% in the plane and +0.1% along its normal", "values": {"valence_offset_eV": 0.27, "conduction_offset_eV": -0.82, "work_of_separation_J_per_m2": 0.33, "shortest_distance_across_A": 3.0, "interface_dipole_eV": -0.81, "alignment": "straddling (type I), with the lower conduction edge in InSe and the higher valence edge in InSe"}, "standard_errors": {}, "definitions": {"valence_offset_eV": "The film's valence edge less the substrate's.", "conduction_offset_eV": "The film's conduction edge less the substrate's.", "work_of_separation_J_per_m2": "The energy to part the interface into two relaxed slabs, with the film still strained.", "shortest_distance_across_A": "The shortest distance between an atom of the substrate and one of the film.", "interface_dipole_eV": "How far joining raises the film's levels against the substrate's, from where a common vacuum level puts them."}, "search": ["the learned potential PET-MAD, with D3's dispersion, relaxed 32 placings, and has a work of separation of 0.35 J/m² for this one", "CdS ends, before relaxing and in one cell of its face, in CdS, CdS at 1.2 Å", "InSe ends, before relaxing and in one cell of its face, in Se, In at 1.3 Å"], "other_endings": [], "bonding": "shortest distance across 3.00 Å (Se–Cd, the film's atom first); contacts within 1.17 times their covalent radii and 0.7 Å of both atoms' shortest: Se–Cd 3.6 per nm² at 3.00 Å", "structure": {"cell_A": [[4.149, 0.0, 0.0], [0.0, 6.761, 0.0], [0.0, 0.0, 67.2]], "symbols": "Cd S Cd S Cd S Cd S Cd S Cd S Cd S Cd S Cd S Cd S Cd S Cd S Se In In Se Se In In Se Se In In Se Se In In Se Se In In Se Se In In Se Se In In Se Se In In Se", "substrate_atoms": 24, "positions_from_the_learned_potential_A": [[2.08, 6.3, 8.03], [2.07, 4.02, 7.28], [0.0, 3.36, 8.52], [0.0, 0.77, 8.67], [0.0, 6.71, 11.09], [0.0, 4.18, 10.98], [2.07, 3.38, 12.21], [2.07, 0.84, 12.21], [2.07, 0.0, 14.61], [2.07, 4.22, 14.61], [0.0, 3.38, 15.8], [0.0, 0.84, 15.8], [4.15, 0.0, 18.2], [4.15, 4.22, 18.2], [2.07, 3.38, 19.4], [2.07, 0.84, 19.4], [2.07, 0.0, 21.79], [2.07, 4.22, 21.79], [0.0, 3.38, 22.98], [4.15, 0.84, 22.96], [4.15, 0.03, 25.37], [4.15, 4.19, 25.41], [2.07, 3.08, 26.26], [2.07, 0.67, 26.6], [2.08, 5.78, 59.92], [2.08, 1.33, 58.65], [2.07, 1.32, 55.86], [2.07, 5.78, 54.59], [4.15, 0.13, 51.46], [2.07, 5.81, 50.2], [2.07, 5.81, 47.41], [4.14, 0.12, 46.14], [2.07, 5.78, 43.01], [2.07, 1.33, 41.74], [2.07, 1.32, 38.95], [2.07, 5.78, 37.69], [4.15, 0.13, 34.56], [2.07, 5.81, 33.3], [2.08, 5.87, 30.52], [0.0, 0.11, 29.25], [0.01, 2.4, 59.92], [0.01, 4.71, 58.65], [4.14, 4.7, 55.86], [4.15, 2.4, 54.59], [2.07, 3.51, 51.46], [4.15, 2.43, 50.2], [4.14, 2.43, 47.41], [2.07, 3.5, 46.14], [4.15, 2.4, 43.01], [4.15, 4.71, 41.74], [4.14, 4.7, 38.95], [4.15, 2.4, 37.69], [2.07, 3.51, 34.56], [4.15, 2.44, 33.29], [0.0, 2.43, 30.48], [2.08, 3.55, 29.22]], "relaxed_positions_A": [[2.08, 6.3, 8.03], [2.07, 4.02, 7.28], [0.0, 3.36, 8.52], [0.0, 0.77, 8.67], [0.0, 6.71, 11.09], [0.0, 4.18, 10.98], [2.07, 3.38, 12.21], [2.07, 0.84, 12.21], [2.07, 0.0, 14.61], [2.07, 4.22, 14.61], [0.0, 3.38, 15.8], [0.0, 0.84, 15.8], [4.15, 0.0, 18.2], [4.15, 4.22, 18.2], [2.07, 3.38, 19.4], [2.07, 0.84, 19.4], [2.07, 0.0, 21.79], [2.07, 4.22, 21.79], [0.0, 3.38, 22.98], [4.15, 0.84, 22.96], [4.15, 0.03, 25.37], [4.15, 4.19, 25.41], [2.07, 3.08, 26.26], [2.07, 0.67, 26.6], [2.08, 5.78, 59.92], [2.08, 1.33, 58.65], [2.07, 1.32, 55.86], [2.07, 5.78, 54.59], [4.15, 0.13, 51.46], [2.07, 5.81, 50.2], [2.07, 5.81, 47.41], [4.14, 0.12, 46.14], [2.07, 5.78, 43.01], [2.07, 1.33, 41.74], [2.07, 1.32, 38.95], [2.07, 5.78, 37.69], [4.15, 0.13, 34.56], [2.07, 5.81, 33.3], [2.08, 5.87, 30.52], [0.0, 0.11, 29.25], [0.01, 2.4, 59.92], [0.01, 4.71, 58.65], [4.14, 4.7, 55.86], [4.15, 2.4, 54.59], [2.07, 3.51, 51.46], [4.15, 2.43, 50.2], [4.14, 2.43, 47.41], [2.07, 3.5, 46.14], [4.15, 2.4, 43.01], [4.15, 4.71, 41.74], [4.14, 4.7, 38.95], [4.15, 2.4, 37.69], [2.07, 3.51, 34.56], [4.15, 2.44, 33.29], [0.0, 2.43, 30.48], [2.08, 3.55, 29.22]], "largest_force_eV_per_A": 0.079}, "run_times": ["structure search with the learned potential PET-MAD and D3 (56 atoms): 87 s on 16 vCPUs (AMD EPYC).", "r²SCAN+rVV10 potentials and edges of a bulk crystal in our DFT code, 2 runs (4 to 8 atoms): 5 to 7 s each on 16 vCPUs (AMD EPYC, Intel Xeon).", "HSE06 band edges of a bulk crystal in our DFT code, 2 runs (4 to 8 atoms): 10 to 23 s each on 16 vCPUs (AMD EPYC, Intel Xeon).", "r²SCAN+rVV10 relaxation of a slab in our DFT code, 3 runs (24 to 56 atoms): 35 to 66 s each on 16 vCPUs (Intel Xeon).", "r²SCAN+rVV10 single point of a slab in our DFT code, 3 runs (24 to 56 atoms): 36 to 138 s each on 16 vCPUs (Intel Xeon)."]}